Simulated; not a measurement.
{"reaction": "MoHCp(CO)3 + NH2 → MoCp(CO)3 + NH3", "what": "Abstraction in the gas: NH2 takes H from Mo.", "abbreviations": {"Cp": "cyclopentadienyl, C5H5"}, "about": "One reaction of two uncharged molecules in the gas. The first is a precursor for atomic layer or chemical vapour deposition, a fragment of one or the product of its earlier exchanges, and the other a co-reactant, etchant, by-product or radical that it may meet. Such reactions run where doses overlap, and are only analogues of those on a surface. The reaction was listed by rule, so the same pair may react faster in another way, and its molecules may never have been made. Each is taken as a monomer, though some, such as BH3 and many of Al's, dimerise. Formulas show which atoms are joined, and no multiple bonds.", "method": {"program": "PySCF 2.15.1, in Gaussian basis sets with density fitting. Elements beyond Kr have scalar-relativistic core potentials, and lighter ones no relativity.", "search": "The learned potential OrbMol-v2 searched each molecule's shapes, conformers and spins. It sought the path from random guesses with the bonds half made, and by drawing the free molecules together, and followed each saddle down on both sides. Isomers of one complex are taken to interconvert freely.", "structures": "The lowest few forms of each molecule and the lowest path's saddles were relaxed in ωB97X-D3(BJ), in def2-TZVP with def2-SVP on C and H. So were that path's intermediates, and the reactants' complex and the deepest one where the potential binds them by over 34 kJ/mol, in one whole spin. That functional also gave the harmonic vibrations (by finite differences), the dipoles, the Mayer bond orders and the Hirshfeld charges, whose free atoms are spherical, spin-restricted Hartree–Fock ones.", "energies": "Single points on those structures in def2-TZVPD, with no counterpoise correction. ωB97M-V is the main method, and each molecule has the spin that is lowest in it. Open shells are unrestricted, and so is a singlet saddle, pair's complex or molecule with a partly filled d shell, where ωB97X-D3(BJ) finds that lower. Those states were tested for stability only in that functional, from which the others start. The d⁰ molecules of Cr, Ru and Os were tested too, unless a doubt says otherwise, but are taken as open shells only where all four functionals prefer that by 8 kJ/mol or more, since exact exchange favours it. Other singlet molecules are restricted and untested. r²SCAN has no exact exchange, and usually puts barriers too low. Spin–orbit coupling is left out, but for the levels of free O, OH and halogen atoms, which are from separate first-order PBE0 runs in our DFT code.", "thermal_terms": "Ideal gases at 1 bar, of rigid rotors with unscaled harmonic vibrations, each in one conformer. The entropy of modes under about 100 cm⁻¹ is damped by Grimme's formula. All the methods share these terms.", "rates": "Transition-state theory from the free reactants over each saddle, with Eckart's tunnelling. That is in series with their meeting, as hard spheres 5 Å across, and with the products' parting, by detailed balance with such a meeting (or for a single product, with its falling apart at kT/h). They're forward rates, in the limit of high pressure, with any complex in a steady state. An error of 10 kJ/mol changes one eightfold at 300 °C. The shared entropies' error can be tenfold too, and isn't in the spread."}, "known_errors": ["Against measurements on small molecules, ωB97M-V missed three of our five marks. Its reaction enthalpies are off by 7 kJ/mol on average (8%) in 27 cases with no transition metal, which passed, and by 20 (24%) in 14 with one, which missed. Its 16 rates of abstraction are off threefold on average, which passed. Its 12 other rates are off twentyfold, and their changes between like cases by 106%, which missed. The worst are its only two of transition metals: Ti(NMe2)4 with NH3 is ten million times too slow, for no known reason, and Fe(CO)4 with H2, which changes spin, 20,000 times too fast. Its 20 activation energies are off by 7 kJ/mol (42%), which missed. In that order CCSD(T), which lacks that Ti case, is off by 6%, 16%, elevenfold, eightfold and 21%. Four more cases have no calculated rate. Nearly all the rates are of silanes and germanes, and none is of Mo, W, Ru, Rh or Ir, nor of an exchange between centres, a silylation, an addition to an oxo or a transfer of O.", "In 47 random cases with a rate, most of them small, a separate search from other random starts gave one over ten times higher in 1 (2%), by 300,000 times, and over ten times lower in 2.", "DFT refines only the potential's lowest saddle for a stage, unless that fails. "], "molecules": {"MoHCp(CO)3": {"spin": "singlet", "reacting_bonds": ["Mo–H 1.70 Å, order 0.72"], "charges_e": ["Mo +0.30"], "dipole_D": 3.69, "symmetry_number": 1}, "NH2": {"spin": "doublet", "dipole_D": 1.95, "symmetry_number": 2}, "MoCp(CO)3": {"spin": "doublet", "charges_e": ["Mo +0.32"], "dipole_D": 3.56, "symmetry_number": 1}, "NH3": {"spin": "singlet", "reacting_bonds": ["N–H 1.01 Å, order 1.00"], "charges_e": ["N -0.33"], "dipole_D": 1.7, "symmetry_number": 3}}, "reaction_enthalpy_at_298_K_kJ_mol": {"ωB97M-V": -163.0, "PW6B95-D3(BJ)": -162.9, "PBE0-D3(BJ)": -156.7, "r²SCAN-D4": -149.1, "range": "13.9 kJ/mol, 9% of their mean size", "signs": "agree"}, "of_which_zero_point_kJ_mol": 18.2, "ωB97M-V_reaction_free_energy_at_1_bar_kJ_mol": {"100 °C": -167.7, "200 °C": -168.5, "300 °C": -169.1, "400 °C": -169.6}, "paths": [{"whole_spin": "doublet", "tries": 88, "path": "The lowest found. A lower one may exist.", "stages": [{"no_saddle_in_DFT": "On the potential the free reactants can fall together into the products' complex with no barrier. ωB97X-D3(BJ) single points at 17 places on that approach, from +5 to -183 kJ/mol over those molecules in their lowest spins, rise by 4 kJ/mol, so there may be a barrier of up to about that, but a search from their top found no saddle of this reaction."}], "lowest_complexes_found": [{"what": "the reactants' complex", "enthalpy_over_the_free_reactants_at_298_K_kJ_mol": {"ωB97M-V": -11.1, "PW6B95-D3(BJ)": -12.4, "PBE0-D3(BJ)": -11.1, "r²SCAN-D4": -11.8, "range": "1.3 kJ/mol, 11% of their mean size", "signs": "agree"}, "entropy_at_298_K_J_mol_K": -103.9, "parting": ["Mo–H 1.70 Å, order 0.71"], "forming": ["N–H 3.05 Å, order 0.00"], "charge_on_the_first_reactants_atoms_e": -0.01, "spin_on_them": 0.03}]}], "rates": {"no_saddle": "The methods enter only by the reaction's free energy, so their agreement says nothing of the rate's error.", "°C": [100, 200, 300, 400], "log10_rate_constant_cm3_per_molecule_and_s": {"hard spheres": [-9.2, -9.2, -9.2, -9.1]}, "ωB97M-V_log10_chance_per_collision": [0.0, 0.0, 0.0, 0.0], "ωB97M-V_limited_at_300_°C_by": "the reactants' meeting, so this is only a ceiling, and the need to line up can make the real rate far lower"}, "doubts": ["Some of these results are doubtful; see the notes after them."], "notes_on_the_results": {"doubts": ["A stage of the doublet path has no saddle in DFT, and its rate takes that stage to be no bottleneck."]}, "run_times": ["search over shapes, conformers and spins, with the learned potential OrbMol-v2, 4 runs (3 to 18 atoms): 9 to 160 s each on 4 vCPUs (AMD EPYC).", "ωB97X-D3(BJ) relaxations and vibrations, and single points in four functionals, in PySCF, 2 runs (17 to 18 atoms): 2,907 to 3,299 s each on 8 vCPUs (AMD EPYC).", "ωB97X-D3(BJ) relaxations and vibrations, and single points in four functionals, in PySCF, 2 runs (3 to 4 atoms): 12 to 16 s each on 4 vCPUs (AMD EPYC).", "search for a reaction's path, with the learned potential OrbMol-v2 (21 atoms): 703 s on 16 vCPUs (AMD EPYC).", "ωB97X-D3(BJ) single points along a path, and a saddle search from its top, in PySCF (21 atoms): 3,885 s on 16 vCPUs (Intel Xeon).", "ωB97X-D3(BJ) relaxation of a complex, its vibrations, and single points in four functionals, in PySCF (21 atoms): 5,480 s on 16 vCPUs (AMD EPYC)."]}